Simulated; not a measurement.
{"formula": "Ba4Hf3TiO12", "space_group": "Amm2", "property": "Bader charges", "method": {"name": "r²SCAN, with Bader's analysis of the density", "program": "our DFT code", "known_error": "In our tests on over 100 crystals, our DFT code's and VASP's mean charges of an element differed by 0.01 e in the median, and by about 0.3 e at most, in perchlorates, where our DFT code's match a calculation with all the electrons."}, "notes": ["Sites are numbered by element in the order of the structure's list, and are given only where an element's atoms differ by 0.05 e or more.", "A Bader charge is not an oxidation state: in a salt it's usually smaller, and in an alloy it also counts how the atoms share the space.", "Our own script averages the atoms' charges, and gives any maximum of the density on a bond between two like atoms of a non-metal or metalloid to those atoms.", "The values leave out spin–orbit coupling.", "The remaining notes are on the crystal's structure and ground state.", "In a wide-gap oxide of Ti, V, Nb, Ta, Mo or W, the gap in r²SCAN is typically 0 to 15% below the measured edge of absorption, by our tests."], "structure": {"cell": {"a": 16.438, "b": 5.881, "c": 5.898}, "sites": [["Ba", "4c", 0.1272, 0, 0], ["Ba", "4c", 0.3808, 0, 0.0103], ["Hf", "2a", 0, 0, 0.4995], ["Hf", "4c", 0.2543, 0, 0.501], ["Ti", "2b", 0.5, 0, 0.5349], ["O", "4c", 0.1273, 0, 0.4989], ["O", "4c", 0.3822, 0, 0.4903], ["O", "4d", 0, 0.2501, 0.2495], ["O", "4e", 0.5, 0.2382, 0.7372], ["O", "8f", 0.2539, 0.2497, 0.7497]], "relaxed_in": "r²SCAN", "starting_structure": "a guess, made by putting other elements into another crystal's structure, and relaxing or resizing it with learned potentials"}, "values": {"mean_charges_e": {"Ba": 1.58, "Hf": 2.68, "Ti": 2.28, "O": -1.39}, "charges_of_unlike_sites_e": {"O1": -1.42, "O2": -1.36, "O3": -1.42, "O4": -1.29, "O5": -1.42}, "mean_basin_volumes_Å3": {"Ba": 21.9, "Hf": 9.7, "Ti": 7.3, "O": 13.4}}, "ground_state": {"method": "r²SCAN", "program": "our DFT code", "energy_above_hull_meV_per_atom": 2, "magnetic_order": "none"}, "run_times": {"this_property": ["Our DFT code, r²SCAN single point with Bader charges (20 atoms, 196 k-points): 18 s on 16 vCPUs (AMD EPYC)."]}}